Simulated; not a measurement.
{"formula": "Cs2KCmI6", "space_group": "Fm-3m", "property": "magnetic ground state among collinear orders", "method": {"name": "r²SCAN+rVV10", "program": "dft", "known_error": "On compounds of Ce, Yb and the actinides in our tests, it told rightly whether a magnet has a net moment or is an antiferromagnet in 29 of 41, and gave moments to 30 of 43 that have no magnetic order."}, "notes": ["The moments are spins alone, and a site's is that within a sphere whose radius is about 0.4 of its atom's shortest bond.", "The values with spin–orbit coupling rest on a further run, with no atom moved and the spins started along c. All the others leave it out.", "Nearly all the compounds of Cm from which the hull is built are copies of like elements' compounds, so a missing competing phase is likelier than usual.", "The gap of a halide in r²SCAN+rVV10 is typically 25 to 35% too narrow, by our tests.", "With spin–orbit coupling a gap in r²SCAN+rVV10 is usually too narrow, so it needn't be nearer the real one than the gap without."], "caution": "Some of these results are doubtful; see the notes after them.", "structure": {"cell": {"a": 12.618}, "sites": [["Cs", "8c", 0.25, 0.25, 0.25], ["K", "4a", 0, 0, 0], ["Cm", "4b", 0.5, 0.5, 0.5], ["I", "24e", 0.2588, 0, 0]], "relaxed_in": "r²SCAN+rVV10", "starting_structure": "a guess, made by putting other elements into another crystal's structure, with its cell estimated from like compounds, by learned potentials and a fit to DFT's volumes"}, "values": {"magnetic_order": "ferromagnetic", "kind_of_order_is_decided_in_this_method": false, "net_moment_μB_per_formula_unit": 7.0, "magnetisation_T": 0.16, "site_moments_μB": {"Cm": 6.8}, "with_spin_orbit": {"sizes_of_spin_moments_μB": {"Cm": 6.64}, "net_spin_moment_μB_per_formula_unit": 6.84}, "without_it_on_the_same_k_points": {"sizes_of_spin_moments_μB": {"Cm": 6.8}, "net_spin_moment_μB_per_formula_unit": 7.0}, "list_of_orders": [{"order": "spins opposed in 2/3 of the Cm–Cm pairs at 8.92 Å", "energy_meV_per_magnetic_atom": -0.2}, {"order": "spins opposed in half of the Cm–Cm pairs at 8.92 Å", "energy_meV_per_magnetic_atom": -0.1}, {"order": "parallel spins", "energy_meV_per_magnetic_atom": 0}]}, "ground_state": {"method": "r²SCAN+rVV10", "program": "dft", "energy_above_hull_meV_per_atom": 54}, "notes_on_the_results": {"notes": ["By their coarse meshes of k-points, the list's energies can be several meV off.", "The magnetic order is undecided, since the lowest states are too close to rank with confidence. One of them has opposed spins and no net moment, and the values are for another. The spins lie 8.9 Å or more apart and hardly couple, so they would be paramagnetic at all but the lowest temperatures.", "No state is clearly lower than this one, of those found from three collinear starts. The list's distances and energies, per Cm, are from rougher runs with fewer k-points, on the structure relaxed from parallel spins. With the full k-points, and relaxed only where that promised a gain, the best other state lies 0.1 meV per Cm lower. That is so slight that parallel spins are shown by convention."]}}